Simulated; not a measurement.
{"material": "Fm-3m Ni(110) on Pn-3m Cu₂O(110)", "family": "metals on semiconductors and insulators", "design": {"substrate": "Cu2O", "film": "Ni", "fit": 1}, "method": "One abrupt interface between two stoichiometric slabs in vacuum, at 0 K, with the film strained to the substrate. Indices are on the axes of each space group's standard setting. Each crystal was relaxed beforehand in r²SCAN+rVV10 in VASP. The learned potential PET-MAD ranked its faces and endings, and with D3 chose the arrangement, and but for magnetic metals and some other magnets set the film's thinning and inner displacements and each slab's far face, which DFT holds as they are. r²SCAN+rVV10 in our DFT code (PAW, 480 eV, dipole correction) relaxed up to 6 Å on each side of the interface, and the same atoms of each slab alone, for up to three pairs of endings. The values are those of the pair with the highest work of separation less the cost of its two cuts, which is the potential's less what the bare slabs gain in DFT. That pair's bare substrate is then looked up in a table, made once beforehand, of the slabs that this library's calculations relaxed for the same cut of that face. The lowest in the same cell and on the same k-mesh is taken, unless one on another mesh, or in a smaller cell that tiles this one, is clearly lower. Any with more paired anions is passed over. The table's slab is run as it stands, in this cell and on this k-mesh, and here it's 0.18 J/m² lower than the search's own. So the work of separation, the substrate's bare levels and the dipole are that slab's. The bare film is the search's own, and may not be its lowest. The field that carries the joined cell's band edges to the interface is still fitted with the search's own slab. Band edges are those of the unstrained bulk crystals in HSE06, plus any spin–orbit shift, lined up by the atoms' potentials in each slab's middle, and followed to the interface along any field there. The spin–orbit shifts of Cu₂O are from r²SCAN in VASP.", "check_against_measurements": {"summary": "The barriers were compared with published measurements on 249 pairs, whatever face was measured and with a pair's two barriers related by its measured gap, and were 0.45 eV off for electrons and 0.53 for holes (root mean square), with the largest misses on wide gaps. Their differences between two substrates under one metal beat predicting none, though for electrons only narrowly without the gaps of over 5 eV, but those between two metals on one substrate didn't: they were 0.44 eV off against 0.38, though 70% of those measured at 0.2 eV or more had the right sign. The works were compared with those of 62 pairs, mostly from liquid drops on ceramics or glass and then raised by 28% (the median by which the solid metals' calculated surface energies exceed their liquids' measured surface tensions), and were 0.76 J/m² too high on average, most of all on nitrides, SiC and diamond, and their differences were worse than predicting none (1.04 against 0.54 J/m²). The dipole is unchecked. Where two metals' barriers were calculated to differ by 0.65 eV or more, the measured difference was typically a third of that, so a ranking of metals is the calculation's, and may not hold in real contacts. The 25 electron barriers that were calculated at 0.6 eV or less, with 1.5 eV or more for holes, were 0.5 eV too low on average. About a fifth of the library was added after this comparison: most of its magnets, ordered alloys and semimetals, every crystal of over 24 atoms, and those with Pr, Nd or a noble gas. Eleven electron barriers with those metals, seven of them Cr's, were then 0.77 eV off, or 0.43 without Cr on BN, which was 2.2 eV too low. Three more were stopped unfinished.", "properties": {"electron barrier": {"bar": "missed, with an error in a change of substrate of 0.63 eV, against a bar of 0.40 and 1.31 for predicting no change", "least_change_taken_as_resolved": "0.65 eV"}, "hole barrier": {"bar": "missed, with an error in a change of substrate of 0.80 eV, against a bar of 0.40 and 1.71 for predicting no change", "least_change_taken_as_resolved": "0.8 eV"}}, "failed": {"a barrier's change between two metals on one substrate": "an error of 0.44 eV, against a bar of 0.40 and 0.38 for predicting no change", "work of separation": "an error in a change of 1.04 J/m², against a bar of 0.45 and 0.54 for predicting no change"}}, "known_limit": "Against measurements of liquid metals on crystals with a gap, this method's works of separation did worse than predicting no change. They are those of ideal, clean faces, and can be many times the measured ones, above all on diamond, SiC and nitrides.", "warnings": ["Nothing tests how far the two crystals would react in time, or whether this interface could be grown. Other faces, endings or oxygen contents can give very different values."], "caution": "Some of these results are doubtful; see the notes after them.", "substrate": {"formula": "Cu2O", "space_group": "Pn-3m", "lattice_lengths_A": [4.24, 4.24, 4.24], "face": "(110)", "cells_in_the_ending": 1, "outer_planes_before_relaxing": "Cu, Cu₂O₂ at 1.5 Å, Cu₂ at 3.0 Å (the cut goes through a plane of Cu₂, and leaves it partly filled, with Cu)", "on_the_relaxed_bare_face": "each element's outermost atom lies at a depth of 0.0 Å for Cu and 0.4 Å for O", "hse06_gap_eV": 1.95, "r2scan_rvv10_gap_without_spin_orbit_coupling_eV": 0.79, "spin_orbit_coupling_included": true, "bare_ionisation_energy_eV": 5.28, "bare_electron_affinity_eV": 3.33}, "film": {"formula": "Ni", "space_group": "Fm-3m", "lattice_lengths_A": [3.469, 3.469, 3.469], "face": "(110)", "cells_in_the_ending": 1, "outer_planes_before_relaxing": "Ni, Ni at 1.2 Å, Ni at 2.5 Å", "note": "The lattice lengths are the unstrained crystal's, and the bare levels the strained film's.", "bare_work_function_eV": 4.32}, "fit": "3 cells of Ni(110) on 1 of Cu₂O(110), with [1-1-2] along [001], in 25.4 Å² and 78 atoms; the film is strained by −0.2% and −0.2% in the plane and +0.2% along its normal", "values": {"electron_barrier_eV": 0.88, "hole_barrier_eV": 1.08, "work_of_separation_J_per_m2": 2.69, "shortest_distance_across_A": 1.96, "interface_dipole_eV": 0.12}, "standard_errors": {}, "definitions": {"electron_barrier_eV": "The substrate's conduction edge less the Fermi level.", "hole_barrier_eV": "The Fermi level less the substrate's valence edge.", "work_of_separation_J_per_m2": "The energy to part the interface into two relaxed slabs, with the film still strained.", "shortest_distance_across_A": "The shortest distance between an atom of the substrate and one of the film.", "interface_dipole_eV": "How far joining raises the film's levels against the substrate's, from where a common vacuum level puts them."}, "search": ["the learned potential PET-MAD, with D3's dispersion, relaxed 32 placings, and has a work of separation of 3.21 J/m² for this one, against its own bare slabs", "Cu₂O ends, before relaxing and in one cell of its face, in Cu, Cu₂O₂ at 1.5 Å, Cu₂ at 3.0 Å (the cut goes through a plane of Cu₂, and leaves it partly filled, with Cu)", "in the search, ferromagnetic Ni kept its bulk's structure throughout"], "other_endings": [], "bonding": "shortest distance across 1.96 Å (Ni–O, the film's atom first); contacts within 1.17 times their covalent radii and 0.7 Å of both atoms' shortest: Ni–O 3.9 per nm² at 1.96 Å, Ni–Cu 31.5 per nm² at 2.41–2.69 Å", "structure": {"cell_A": [[4.24, 0.0, 0.0], [0.0, 5.996, 0.0], [0.0, 0.0, 48.0]], "symbols": "Cu Cu Cu O O Cu Cu Cu Cu O O Cu Cu Cu Cu O O Cu Cu Cu Cu O O Cu Cu Cu Cu O O Cu Cu Cu Cu O O Cu Cu Cu Cu O O Cu Cu Cu Cu O O Cu Ni Ni Ni Ni Ni Ni Ni Ni Ni Ni Ni Ni Ni Ni Ni Ni Ni Ni Ni Ni Ni Ni Ni Ni Ni Ni Ni Ni Ni Ni", "substrate_atoms": 48, "positions_from_the_learned_potential_A": [[1.82, 3.0, 6.63], [3.36, 4.6, 7.44], [3.36, 1.41, 7.44], [0.05, 3.0, 7.28], [2.24, 0.0, 7.31], [1.14, 0.0, 8.76], [0.92, 3.0, 8.94], [3.24, 1.52, 10.3], [3.24, 4.49, 10.29], [0.05, 0.01, 10.26], [2.15, 3.0, 10.32], [1.06, 3.0, 11.78], [1.06, 0.0, 11.78], [3.18, 4.5, 13.28], [3.18, 1.5, 13.28], [0.0, 3.0, 13.28], [2.12, 0.0, 13.28], [1.06, 0.0, 14.78], [1.06, 3.0, 14.78], [3.18, 1.5, 16.27], [3.18, 4.5, 16.27], [0.0, 0.0, 16.27], [2.12, 3.0, 16.27], [1.06, 3.0, 17.77], [1.06, 0.0, 17.77], [3.18, 4.5, 19.27], [3.18, 1.5, 19.27], [0.0, 3.0, 19.27], [2.12, 0.0, 19.27], [1.06, 0.0, 20.77], [1.06, 3.0, 20.77], [3.18, 1.5, 22.27], [3.18, 4.5, 22.27], [0.0, 0.0, 22.27], [2.12, 3.0, 22.27], [1.06, 3.0, 23.77], [1.06, 0.0, 23.77], [3.24, 4.49, 25.21], [3.28, 1.49, 25.17], [0.07, 3.0, 25.32], [2.21, 0.0, 25.18], [0.94, 0.04, 26.49], [0.87, 3.01, 26.98], [2.8, 1.45, 28.32], [2.87, 4.47, 28.1], [3.82, 0.02, 27.71], [1.82, 3.01, 28.56], [0.9, 5.81, 29.12], [3.64, 3.74, 41.37], [1.52, 3.74, 40.14], [3.64, 3.74, 38.92], [0.11, 1.74, 37.69], [3.64, 3.74, 36.46], [1.52, 3.74, 35.23], [3.64, 3.74, 34.0], [1.52, 3.74, 32.77], [3.64, 3.74, 31.54], [1.52, 3.74, 30.31], [0.82, 5.74, 41.37], [2.94, 5.74, 40.14], [0.82, 5.74, 38.92], [1.52, 3.74, 37.69], [0.82, 5.74, 36.46], [2.94, 5.74, 35.23], [0.82, 5.74, 34.0], [2.94, 5.74, 32.77], [0.82, 5.74, 31.54], [2.94, 5.74, 30.31], [2.23, 1.74, 41.37], [0.11, 1.74, 40.14], [2.23, 1.74, 38.92], [2.94, 5.74, 37.69], [2.23, 1.74, 36.46], [0.11, 1.74, 35.23], [2.23, 1.74, 34.0], [0.11, 1.74, 32.77], [2.23, 1.74, 31.54], [0.11, 1.74, 30.31]], "relaxed_positions_A": [[1.82, 3.0, 6.63], [3.36, 4.6, 7.44], [3.36, 1.41, 7.44], [0.05, 3.0, 7.28], [2.24, 0.0, 7.31], [1.14, 0.0, 8.76], [0.92, 3.0, 8.94], [3.24, 1.52, 10.3], [3.24, 4.49, 10.29], [0.05, 0.01, 10.26], [2.15, 3.0, 10.32], [1.06, 3.0, 11.78], [1.06, 0.0, 11.78], [3.18, 4.5, 13.28], [3.18, 1.5, 13.28], [0.0, 3.0, 13.28], [2.12, 0.0, 13.28], [1.06, 0.0, 14.78], [1.06, 3.0, 14.78], [3.18, 1.5, 16.27], [3.18, 4.5, 16.27], [0.0, 0.0, 16.27], [2.12, 3.0, 16.27], [1.06, 3.0, 17.77], [1.06, 0.0, 17.77], [3.18, 4.5, 19.27], [3.18, 1.5, 19.27], [0.0, 3.0, 19.27], [2.12, 0.0, 19.27], [1.06, 0.0, 20.77], [1.06, 3.0, 20.77], [3.18, 1.5, 22.27], [3.18, 4.5, 22.27], [0.0, 0.0, 22.27], [2.12, 3.0, 22.27], [1.06, 3.0, 23.77], [1.06, 0.0, 23.77], [3.24, 4.48, 25.22], [3.26, 1.5, 25.18], [0.07, 3.0, 25.32], [2.21, 0.0, 25.18], [0.97, 0.03, 26.52], [0.91, 3.01, 26.95], [2.83, 1.45, 28.35], [2.87, 4.49, 28.12], [3.85, 0.02, 27.74], [1.84, 3.01, 28.52], [0.89, 5.83, 29.17], [3.64, 3.74, 41.39], [1.52, 3.74, 40.16], [3.64, 3.74, 38.93], [0.11, 1.74, 37.7], [3.64, 3.74, 36.48], [1.52, 3.74, 35.26], [3.64, 3.74, 34.03], [1.53, 3.74, 32.78], [3.63, 3.74, 31.56], [1.5, 3.7, 30.32], [0.82, 5.74, 41.39], [2.94, 5.74, 40.16], [0.82, 5.74, 38.93], [1.52, 3.74, 37.7], [0.82, 5.74, 36.48], [2.94, 5.74, 35.25], [0.82, 5.74, 34.04], [2.94, 5.74, 32.81], [0.82, 5.73, 31.59], [2.94, 5.75, 30.43], [2.23, 1.74, 41.39], [0.11, 1.74, 40.16], [2.23, 1.74, 38.93], [2.94, 5.74, 37.7], [2.23, 1.74, 36.48], [0.11, 1.74, 35.25], [2.22, 1.74, 34.04], [0.1, 1.75, 32.8], [2.22, 1.75, 31.57], [0.07, 1.76, 30.45]], "largest_force_eV_per_A": 0.055}, "notes_on_the_results": {"warnings": ["Cu₂O's bare levels, and so the dipole, are those of its partly filled plane, and may be far from a real surface's. So may the line-up, where the crystals hardly bond.", "Alone, the slab of Cu₂O has rearranged, moving an atom of Cu by 1.8 Å. Its bare levels are that slab's, and the work is measured against it.", "The method joins the film to the table's slab again only where under 0.5 J/m² of work is left, so this joined cell is the search's own, and may not be the lowest. A lower one would have a higher work, and could have another line-up and dipole.", "The comparison with measurements had each search's own bare slabs and joined cell, so it doesn't test a work that is found this way."]}, "run_times": ["structure search with the learned potential PET-MAD and D3 (78 atoms): 162 s on 16 vCPUs (AMD EPYC).", "r²SCAN+rVV10 potentials and edges of a bulk crystal in our DFT code (6 atoms): 6 s on 16 vCPUs (AMD EPYC).", "HSE06 band edges of a bulk crystal in our DFT code (6 atoms): 9 s on 16 vCPUs (AMD EPYC).", "r²SCAN+rVV10 relaxation of a slab in our DFT code, 3 runs (30 to 78 atoms): 67 to 1,625 s each on 16 vCPUs (AMD EPYC).", "r²SCAN+rVV10 single point of a slab in our DFT code (78 atoms): 680 s on 60 vCPUs (AMD EPYC).", "r²SCAN+rVV10 single point of a slab in our DFT code, 2 runs (30 to 48 atoms): 86 to 124 s each on 16 vCPUs (AMD EPYC, Intel Xeon).", "r²SCAN+rVV10 single point of the table's slab in our DFT code (48 atoms): 168 s on 16 vCPUs (Intel Xeon).", "HSE06 band edges of Cu₂O, at listed points and over the zone, in our DFT code (6 atoms): 9 s on 16 vCPUs (AMD EPYC)."]}